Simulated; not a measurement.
{"formula": "Mn3Al2Si3", "space_group": "P-1", "property": "magnetic ground state among collinear orders", "method": {"name": "r²SCAN", "program": "dft", "known_error": "On metals of V to Ni other than oxides and halides in our tests, it told rightly whether a magnet has a net moment or is an antiferromagnet in 82 of 96, made strong magnets' net moments 14% too large on average, and gave moments to 13 of 22 that have no magnetic order. Its competing phases and elements may have used one too. Put on one zero, their energies agreed within 0.13 meV per atom in nine of ten, but about one magnetic run in fifty ended in another state."}, "notes": ["The moments are spins alone, and a site's is that within a sphere whose radius is about 0.4 of its atom's shortest bond.", "A label such as Mn1 counts that element's sites, in the structure's order.", "r²SCAN can give a metal moments that are too large, or that the real one lacks, and can choose the wrong order."], "caution": "Some of these results are doubtful; see the notes after them.", "values": {"magnetic_order": "antiferromagnetic", "kind_of_order_is_decided_in_this_method": true, "net_moment_μB_per_formula_unit": 0.0, "site_moments_μB": {"Mn1": [1.83, -1.83], "Mn2": [1.44, -1.44], "Mn3": [1.78, -1.78], "Si1": [0.04, -0.04], "Si3": [0.1, -0.1]}, "list_of_orders": [{"order": "spins opposed in half of the Mn2–Mn3 pairs at 2.74 Å, none of the Mn1–Mn1 pairs at 2.80 Å, none of the Mn1–Mn2 pairs at 2.87 Å, all of the Mn1–Mn3 pairs at 2.90 Å and none at 3.02 Å", "energy_meV_per_magnetic_atom": -52}, {"order": "spins opposed in none of the Mn2–Mn3 pairs at 2.74 Å, none of the Mn1–Mn1 pairs at 2.80 Å, none of the Mn1–Mn2 pairs at 2.87 Å, none of the Mn1–Mn3 pairs at 2.90 Å and all at 3.02 Å", "energy_meV_per_magnetic_atom": -32}, {"order": "the ground state's order (spins opposed in half of the Mn2–Mn3 pairs at 2.74 Å, none of the Mn1–Mn1 pairs at 2.80 Å, none of the Mn1–Mn2 pairs at 2.87 Å, none of the Mn1–Mn3 pairs at 2.90 Å and none at 3.02 Å)", "energy_meV_per_magnetic_atom": -2.3}, {"order": "parallel spins (1.2 μB on Mn)", "energy_meV_per_magnetic_atom": 0}, {"order": "spins opposed in all of the Mn2–Mn3 pairs at 2.74 Å, none of the Mn1–Mn1 pairs at 2.80 Å, all of the Mn1–Mn2 pairs at 2.87 Å, none of the Mn1–Mn3 pairs at 2.90 Å and none at 3.02 Å", "energy_meV_per_magnetic_atom": 44}]}, "structure": {"cell": {"a": 4.698, "b": 6.312, "c": 7.54, "alpha": 99.7, "beta": 106.91, "gamma": 101.34}, "sites": [["Mn", "2i", 0.0201, 0.3006, 0.4077], ["Mn", "2i", 0.1263, 0.3269, 0.0625], ["Mn", "2i", 0.3867, 0.0451, 0.2292], ["Al", "2i", 0.0783, 0.6617, 0.275], ["Al", "2i", 0.4084, 0.6787, 0.0213], ["Si", "2i", 0.1658, 0.9882, 0.8817], ["Si", "2i", 0.2754, 0.046, 0.5278], ["Si", "2i", 0.4541, 0.5645, 0.6525]], "relaxed_in": "r²SCAN", "starting_structure": "a guess, made by putting other elements into another crystal's structure, and relaxing or resizing it with learned potentials"}, "ground_state": {"method": "r²SCAN", "program": "dft", "energy_above_hull_meV_per_atom": 78}, "notes_on_the_results": {"notes": ["By their coarse meshes of k-points, the list's energies can be several meV off.", "Spins are parallel out to 2.88 Å, and opposed in all of the Mn2–Mn3 pairs at 3.02 Å and in all of the Mn3–Mn3 pairs at 3.89 Å.", "This is the lowest state found from 51 collinear starts. The list's distances and energies, per Mn, are from rougher runs with fewer k-points, on one structure from earlier in the search, far from the final one. With the two compared states relaxed and with the full k-points, this state lies 27 meV per Mn below parallel spins. The order that is lowest in the list ends 1.2 meV per Mn above this one. The list leaves out further states, from +8.4 up.", "This order ends lower than in the list, after a relaxation that strains the crystal by up to 3.7% and shifts atoms by up to 0.42 Å."]}}